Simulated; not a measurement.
{"material": "amorphous Si₈₆Mg₁₄ oxynitride with 6% N", "family": "silicate, aluminate and oxynitride glasses", "design": {"Al": 0, "Mg": 14, "Sr": 0, "La": 0, "Y": 0, "Sc": 0, "Ta": 0, "Ti": 0, "nitrogen": 6}, "nominal_atomic_percent": {"Si": 30.65, "Mg": 4.99, "O": 60.5, "N": 3.86}, "method": "One small cell of this glass, which a learned potential quenched from the melt. r²SCAN in the DFT code relaxed the atoms without spin, in a cell whose volume the potential had set, and HSE06 was run on the result. A gap lies between a cell's highest filled and lowest empty levels at Γ, so tail and defect states count. The formation energy is from the elements' crystals and O₂ and N₂ molecules, with no correction. The quench is many orders of magnitude faster than any real melt's, and the glass has no hydrogen or pores, so a deposited film may be denser or lighter. This composition may crystallise, unmix or lose nitrogen when it is really melted.", "check_against_measurements": "None of these values has been checked against measurements.", "atoms_in_the_cell": {"Mg": 4, "N": 4, "O": 48, "Si": 25}, "shows_crystalline_order": false, "formation_energy_ev_per_atom": -2.734, "r2scan_gap_ev": 4.377, "hse06_gap_ev": 5.329, "relaxation": {"converged": true, "steps": 4, "energy_change_ev": -0.066, "largest_force_left_ev_per_angstrom": 0.047}, "structure_from_the_learned_potential": {"cubic_cell_side_angstrom": 10.478, "positions_angstrom": {"Mg": [[8.324, 9.292, 7.138], [2.014, 1.946, 8.529], [3.473, 10.141, 7.996], [7.151, 6.395, 9.334]], "N": [[3.937, 8.57, 9.225], [9.277, 0.455, 7.852], [6.367, 1.803, 0.761], [1.843, 3.938, 8.61]], "O": [[2.763, 10.313, 0.619], [4.119, 6.524, 2.127], [3.35, 1.56, 7.207], [8.201, 9.416, 5.248], [4.835, 8.982, 1.393], [4.183, 4.433, 7.192], [6.416, 3.728, 5.568], [8.504, 5.384, 5.678], [4.069, 10.0, 5.993], [1.848, 6.696, 3.762], [6.901, 4.86, 7.801], [2.067, 4.885, 5.875], [10.187, 9.23, 9.786], [7.938, 8.174, 8.93], [8.545, 2.99, 6.905], [7.702, 0.194, 2.806], [4.734, 0.471, 9.65], [8.706, 6.184, 3.09], [1.55, 10.474, 8.246], [7.337, 1.353, 5.074], [4.488, 8.255, 4.047], [10.213, 7.283, 5.058], [1.366, 1.151, 2.395], [4.66, 1.841, 4.942], [8.715, 2.779, 9.392], [9.039, 1.886, 1.358], [5.134, 6.073, 8.954], [4.607, 7.592, 6.748], [5.258, 3.242, 9.266], [7.895, 10.239, 0.185], [0.315, 1.35, 9.903], [1.015, 9.293, 3.685], [4.006, 1.604, 2.144], [2.495, 5.097, 0.681], [0.153, 4.795, 4.164], [2.276, 8.235, 5.696], [2.485, 2.456, 0.219], [0.243, 3.765, 0.392], [7.41, 5.834, 0.645], [6.547, 7.452, 2.607], [6.811, 1.42, 8.347], [4.731, 4.031, 1.519], [8.749, 7.956, 1.11], [9.882, 0.803, 4.213], [6.239, 2.744, 3.167], [2.779, 4.438, 3.261], [2.686, 6.4, 8.022], [2.081, 0.965, 4.871]], "Si": [[7.834, 6.787, 1.843], [7.731, 0.898, 1.35], [1.771, 3.941, 10.289], [8.315, 0.244, 4.347], [9.792, 2.486, 0.075], [2.594, 4.872, 7.434], [3.483, 1.07, 5.698], [3.544, 5.042, 1.924], [6.161, 2.377, 4.718], [9.472, 5.917, 4.469], [5.327, 4.536, 8.298], [8.666, 8.862, 10.248], [1.151, 7.932, 4.551], [5.825, 1.725, 9.608], [2.618, 1.269, 1.364], [0.936, 0.452, 3.811], [8.383, 1.854, 8.069], [0.079, 0.054, 8.867], [1.741, 5.144, 4.305], [4.117, 9.579, 0.051], [4.057, 7.219, 8.295], [7.662, 4.244, 6.439], [5.305, 2.568, 1.881], [3.895, 8.429, 5.542], [4.992, 7.811, 2.537]]}}, "structure_relaxed_by_dft": {"cubic_cell_side_angstrom": 10.478, "positions_angstrom": {"Mg": [[8.292, 9.305, 7.164], [1.978, 1.94, 8.519], [3.443, 10.156, 7.997], [7.151, 6.388, 9.373]], "N": [[3.936, 8.573, 9.219], [9.272, 0.443, 7.891], [6.367, 1.809, 0.758], [1.827, 3.945, 8.595]], "O": [[2.766, 10.321, 0.612], [4.124, 6.528, 2.111], [3.336, 1.56, 7.205], [8.218, 9.421, 5.261], [4.84, 8.986, 1.385], [4.178, 4.437, 7.182], [6.423, 3.724, 5.554], [8.515, 5.377, 5.678], [4.072, 9.995, 6.012], [1.864, 6.693, 3.75], [6.896, 4.854, 7.79], [2.073, 4.898, 5.862], [10.19, 9.214, 9.802], [7.932, 8.169, 8.95], [8.556, 2.981, 6.906], [7.706, 0.183, 2.809], [4.73, 0.481, 9.636], [8.697, 6.177, 3.092], [1.541, 10.472, 8.267], [7.351, 1.348, 5.069], [4.476, 8.264, 4.039], [10.235, 7.271, 5.041], [1.382, 1.145, 2.398], [4.664, 1.831, 4.944], [8.714, 2.784, 9.403], [9.029, 1.898, 1.376], [5.138, 6.071, 8.952], [4.614, 7.601, 6.748], [5.254, 3.243, 9.251], [7.898, 10.245, 0.191], [0.301, 1.364, 9.919], [1.023, 9.286, 3.684], [4.011, 1.616, 2.133], [2.498, 5.099, 0.656], [0.161, 4.792, 4.159], [2.282, 8.227, 5.693], [2.478, 2.459, 0.215], [0.24, 3.778, 0.4], [7.384, 5.813, 0.675], [6.55, 7.465, 2.622], [6.812, 1.423, 8.345], [4.735, 4.044, 1.505], [8.723, 7.958, 1.12], [9.894, 0.792, 4.208], [6.247, 2.75, 3.161], [2.778, 4.433, 3.245], [2.685, 6.405, 8.007], [2.088, 0.949, 4.877]], "Si": [[7.824, 6.783, 1.848], [7.736, 0.898, 1.355], [1.759, 3.945, 10.274], [8.328, 0.234, 4.348], [9.788, 2.499, 0.091], [2.588, 4.878, 7.424], [3.485, 1.06, 5.703], [3.535, 5.049, 1.906], [6.165, 2.366, 4.712], [9.483, 5.911, 4.461], [5.321, 4.536, 8.283], [8.671, 8.862, 10.263], [1.172, 7.924, 4.537], [5.828, 1.725, 9.605], [2.621, 1.277, 1.361], [0.945, 0.442, 3.809], [8.396, 1.85, 8.087], [0.078, 0.05, 8.912], [1.747, 5.147, 4.287], [4.115, 9.583, 0.047], [4.052, 7.22, 8.297], [7.67, 4.23, 6.435], [5.309, 2.581, 1.872], [3.896, 8.433, 5.537], [4.996, 7.818, 2.534]]}}, "run_times": ["a learned potential's quench at 7 K/ps in LAMMPS, 4 melts to a run, 4 runs (399 to 401 atoms): 4,051 to 4,096 s each on 4 vCPUs (AMD EPYC).", "a learned potential's quench of 6 small cells in LAMMPS (81 atoms): 196 s on 4 vCPUs (AMD EPYC).", "r²SCAN relaxation, 6 runs (79 to 81 atoms): 19 to 72 s each on 16 vCPUs (Intel Xeon).", "r²SCAN single point, 6 runs (79 to 81 atoms): 7 to 20 s each on 16 vCPUs (Intel Xeon).", "HSE06 single point, 6 runs (79 to 81 atoms): 19 to 37 s each on 16 vCPUs (Intel Xeon)."]}